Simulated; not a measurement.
{"material": "P4₁2₁2 SiO₂(101) on P-3m1 Ba₅Ta₄O₁₅(0001)", "family": "junctions of semiconductors and insulators", "design": {"substrate": "Ba5Ta4O15", "film": "SiO2 P4_12_12", "fit": 1}, "method": "One abrupt interface between two stoichiometric slabs in vacuum, at 0 K, with the film strained to the substrate. Indices are on the axes of each space group's standard setting. Each crystal was relaxed beforehand in r²SCAN+rVV10 in VASP. The learned potential PET-MAD ranked its faces and endings, and with D3 chose the arrangement, and but for magnetic metals and some other magnets set the film's thinning and inner displacements and each slab's far face, which DFT holds as they are. r²SCAN+rVV10 in our DFT code (PAW, 480 eV, dipole correction) relaxed up to 6 Å on each side of the interface, and the same atoms of each slab alone, for up to three pairs of endings. The values are those of the pair with the highest work of separation less the cost of its two cuts, which is the potential's less what the bare slabs gain in DFT. Band edges are those of the unstrained bulk crystals in HSE06, plus any spin–orbit shift from r²SCAN in VASP, lined up by the atoms' potentials in each slab's middle, and followed to the interface along any field there.", "check_against_measurements": {"summary": "The valence offsets were compared with published measurements on 103 pairs, whatever face was measured, and the conduction offsets on 40, many of them derived from measured gaps. They were 0.91 and 0.93 eV off (root mean square). Half of the valence offsets were within 0.38 eV, but 19 missed by over 1 eV, and the worst by 3.9 eV. Sorted afterwards, those with a face that is said to be made neutral by a partly filled plane, or with a warning of a field, did no better than predicting no change, and those with a gap of over 6 eV were about 1.2 eV off. The work and the dipole are unchecked. About a fifth of the library was added after this comparison: most of its magnets, ordered alloys and semimetals, every crystal of over 24 atoms, and those with Pr, Nd or a noble gas.", "properties": {"valence offset": {"bar": "missed, with a mean error in a change of 0.92 eV, against a bar of 0.35 and 1.76 for predicting no change", "least_change_taken_as_resolved": "0.95 eV"}, "conduction offset": {"bar": "missed, with a mean error in a change of 0.70 eV, against a bar of 0.35 and 1.42 for predicting no change", "least_change_taken_as_resolved": "0.95 eV"}}}, "warnings": ["Nothing tests how far the two crystals would react in time, or whether this interface could be grown. Other faces, endings or oxygen contents can give very different values."], "caution": "Some of these results are doubtful; see the notes after them.", "substrate": {"formula": "Ba5Ta4O15", "space_group": "P-3m1", "lattice_lengths_A": [5.779, 5.779, 11.782], "face": "(0001)", "cells_in_the_ending": 1, "outer_planes_before_relaxing": "Ba, O₃ at 0.5 Å, Ta at 1.4 Å, BaO₃ at 2.8 Å", "on_the_relaxed_bare_face": "each element's outermost atom lies at a depth of 0.0 Å for Ba, 0.3 Å for O and 1.2 Å for Ta", "hse06_gap_eV": 4.35, "r2scan_rvv10_gap_without_spin_orbit_coupling_eV": 3.53, "spin_orbit_coupling_included": true, "bare_ionisation_energy_eV": 5.79, "bare_electron_affinity_eV": 1.44}, "film": {"formula": "SiO2", "space_group": "P4_12_12", "lattice_lengths_A": [4.954, 4.954, 6.855], "face": "(101)", "cells_in_the_ending": 1, "outer_planes_before_relaxing": "O, SiO at 1.5 Å, SiO₂ at 2.0 Å, SiO₂ at 2.5 Å", "on_the_relaxed_bare_face": "each element's outermost atom lies at a depth of 0.0 Å for O and 1.2 Å for Si", "note": "The lattice lengths are the unstrained crystal's, and the bare levels the strained film's.", "hse06_gap_eV": 7.56, "r2scan_rvv10_gap_without_spin_orbit_coupling_eV": 6.27, "spin_orbit_coupling_included": false, "bare_ionisation_energy_eV": 11.62, "bare_electron_affinity_eV": 4.07}, "fit": "2 cells of SiO₂(101) on 3 of Ba₅Ta₄O₁₅(0001), with [11-1] along [1-100], in 86.8 Å² and 264 atoms; the film is strained by +2.5% and +1.0% in the plane and +0.4% along its normal", "values": {"valence_offset_eV": -3.75, "conduction_offset_eV": -0.55, "work_of_separation_J_per_m2": 0.39, "shortest_distance_across_A": 2.51, "interface_dipole_eV": 2.08, "alignment": "staggered (type II), with the lower conduction edge in SiO₂ and the higher valence edge in Ba₅Ta₄O₁₅"}, "standard_errors": {"valence_offset_eV": 0.08, "conduction_offset_eV": 0.08, "interface_dipole_eV": 0.08}, "definitions": {"valence_offset_eV": "The film's valence edge less the substrate's.", "conduction_offset_eV": "The film's conduction edge less the substrate's.", "work_of_separation_J_per_m2": "The energy to part the interface into two relaxed slabs, with the film still strained.", "shortest_distance_across_A": "The shortest distance between an atom of the substrate and one of the film.", "interface_dipole_eV": "How far joining raises the film's levels against the substrate's, from where a common vacuum level puts them.", "standard_errors": "Rough allowances for tied endings, a field in a slab, charge in r²SCAN's bands or a semimetal's gap on the k-mesh. They aren't statistical, and leave out the method's own error."}, "search": ["the learned potential PET-MAD, with D3's dispersion, relaxed 32 placings, and has a work of separation of 0.72 J/m² for this one", "Ba₅Ta₄O₁₅ ends, before relaxing and in one cell of its face, in Ba, O₃ at 0.5 Å, Ta at 1.4 Å, BaO₃ at 2.8 Å", "SiO₂ ends, before relaxing and in one cell of its face, in O, SiO at 1.5 Å, SiO₂ at 2.0 Å, SiO₂ at 2.5 Å", "SiO₂ is chiral, and the search may have laid it in either hand"], "other_endings": [], "bonding": "shortest distance across 2.51 Å (O–Ba, the film's atom first); contacts within 1.17 times their covalent radii and 0.7 Å of both atoms' shortest: O–Ba 2.3 per nm² at 2.51–2.54 Å", "structure": {"cell_A": [[0.0, 10.01, 0.0], [-8.668, -5.005, 0.0], [0.0, 0.0, 57.6]], "symbols": "Ba O O O Ta Ba O O O Ta Ba O O O Ta O O O Ba Ta O O O Ba Ba O O O Ta Ba O O O Ta Ba O O O Ta O O O Ba Ta O O O Ba Ba O O O Ta Ba O O O Ta Ba O O O Ta O O O Ba Ta O O O Ba Ba O O O Ta Ba O O O Ta Ba O O O Ta O O O Ba Ta O O O Ba Ba O O O Ta Ba O O O Ta Ba O O O Ta O O O Ba Ta O O O Ba Ba O O O Ta Ba O O O Ta Ba O O O Ta O O O Ba Ta O O O Ba O Si O O Si O O Si O O Si O O Si O O Si O O Si O O Si O O Si O O Si O O Si O O Si O O Si O O Si O O Si O O Si O O Si O O Si O O Si O O Si O O Si O O Si O O Si O O Si O O Si O O Si O O Si O O Si O O Si O O Si O O Si O O Si O O Si O O Si O O Si O O Si O O Si O O Si O O Si O O Si O", "substrate_atoms": 144, "positions_from_the_learned_potential_A": [[-5.78, 3.34, 6.69], [-2.89, 3.37, 7.01], [-4.37, 0.82, 7.0], [-1.42, 0.81, 7.01], [-5.78, 0.0, 7.85], [-2.89, 1.67, 9.02], [-5.78, 1.7, 9.32], [-4.36, 4.15, 9.32], [-7.19, 4.15, 9.32], [-5.78, 3.34, 10.37], [-5.78, -0.0, 11.59], [-7.22, 2.5, 11.59], [-4.33, 2.5, 11.59], [-5.78, 5.0, 11.59], [-2.89, 1.67, 12.81], [-2.89, 3.32, 13.84], [-4.32, 0.84, 13.84], [-1.46, 0.84, 13.84], [-5.78, 3.34, 14.09], [-5.78, -0.0, 15.29], [-5.78, 1.64, 16.15], [-4.31, 4.18, 16.15], [-7.24, 4.18, 16.15], [-2.89, 1.67, 16.68], [-5.78, 3.34, 18.29], [-2.89, 3.36, 18.82], [-4.36, 0.82, 18.82], [-1.42, 0.82, 18.82], [-5.78, -0.0, 19.67], [-2.89, 1.67, 20.88], [-5.78, 1.68, 21.12], [-4.35, 4.16, 21.12], [-7.21, 4.16, 21.12], [-5.78, 3.34, 22.15], [-5.78, -0.0, 23.37], [-7.22, 2.5, 23.37], [-4.33, 2.5, 23.37], [-5.78, 5.0, 23.37], [-2.89, 1.67, 24.64], [-2.94, 3.32, 25.61], [-4.29, 0.79, 25.64], [-1.43, 0.88, 25.63], [-5.76, 3.32, 25.99], [-5.78, -0.03, 27.17], [-5.58, 1.6, 27.98], [-4.36, 4.35, 27.95], [-7.37, 4.0, 27.91], [-2.87, 1.76, 28.48], [-8.67, -1.66, 6.69], [-5.78, -1.63, 7.01], [-7.26, -4.18, 7.0], [-4.31, 5.81, 7.01], [-0.0, 0.0, 7.85], [-5.78, -3.34, 9.02], [-0.0, 1.7, 9.32], [-7.25, -0.85, 9.32], [-1.41, 4.15, 9.32], [-0.0, 3.34, 10.37], [0.0, 0.0, 11.59], [-1.44, 2.5, 11.59], [-7.22, -2.5, 11.59], [-0.0, 5.0, 11.59], [-5.78, -3.34, 12.81], [-5.78, -1.68, 13.84], [-7.21, 5.85, 13.84], [-4.35, 5.85, 13.84], [-0.0, 3.34, 14.09], [0.0, 0.0, 15.29], [-0.0, 1.64, 16.15], [-7.2, -0.82, 16.15], [-1.47, 4.18, 16.15], [-5.78, -3.34, 16.68], [-0.0, 3.34, 18.29], [-5.78, -1.64, 18.82], [-7.24, -4.18, 18.82], [-4.31, 5.83, 18.82], [0.0, 0.0, 19.67], [-5.78, -3.34, 20.88], [-0.0, 1.68, 21.12], [-7.24, -0.84, 21.12], [-1.43, 4.16, 21.12], [-0.0, 3.34, 22.15], [0.0, 0.0, 23.37], [-1.44, 2.5, 23.37], [-7.22, -2.5, 23.37], [-0.0, 5.0, 23.37], [-5.78, -3.33, 24.65], [-5.85, -1.68, 25.63], [-7.18, 5.8, 25.61], [-4.32, 5.92, 25.64], [-8.66, -1.67, 25.98], [-0.01, 0.01, 27.1], [-8.44, -3.39, 27.94], [-7.3, -0.59, 28.05], [-1.55, 4.05, 27.88], [-5.83, 6.53, 28.61], [-2.89, -1.66, 6.69], [-8.67, 3.37, 7.01], [-1.48, 5.83, 7.0], [-7.2, 0.81, 7.01], [-2.89, 5.01, 7.85], [-0.0, 6.67, 9.02], [-2.89, 6.71, 9.32], [-1.47, 9.16, 9.32], [-4.3, -0.85, 9.32], [-2.89, -1.67, 10.37], [-2.89, 5.0, 11.59], [-4.33, 7.51, 11.59], [-1.44, 7.51, 11.59], [-2.89, -0.0, 11.59], [-8.67, 1.67, 12.81], [-0.0, 8.32, 13.84], [-1.43, 5.85, 13.84], [-7.24, 0.84, 13.84], [-2.89, 8.34, 14.09], [-2.89, 5.0, 15.29], [-2.89, 6.65, 16.15], [-1.42, 9.19, 16.15], [-4.36, -0.82, 16.15], [-8.67, 1.67, 16.68], [-2.89, 8.34, 18.29], [-0.0, 8.37, 18.82], [-1.47, 5.83, 18.82], [-7.2, 0.82, 18.82], [-2.89, 5.0, 19.67], [-8.67, 1.67, 20.88], [-2.89, 6.69, 21.12], [-1.46, 9.17, 21.12], [-4.32, -0.84, 21.12], [-2.89, 8.34, 22.15], [-2.89, 5.0, 23.37], [-4.33, 7.51, 23.37], [-1.44, 7.51, 23.37], [-2.89, -0.0, 23.37], [-0.0, 6.68, 24.63], [-0.07, 8.33, 25.62], [-1.42, 5.83, 25.62], [-7.24, 0.89, 25.66], [-2.91, -1.66, 26.03], [-2.87, 5.04, 27.12], [-2.63, 6.62, 28.06], [-1.49, -0.64, 27.97], [-4.52, -1.04, 28.01], [-8.63, 1.71, 28.39], [-5.96, 1.15, 50.91], [-5.26, 1.61, 49.62], [-4.55, 3.14, 49.6], [-8.31, 3.21, 49.08], [-1.2, 4.61, 48.74], [-7.05, -2.53, 48.79], [-0.88, 3.08, 48.85], [-8.56, -3.22, 48.58], [-6.29, 1.65, 48.29], [-0.09, 5.65, 48.47], [-7.82, 2.03, 48.15], [-4.36, 3.89, 47.03], [-8.13, 2.36, 46.61], [-8.3, -3.34, 45.48], [-7.77, -1.81, 45.45], [-2.8, 3.14, 45.07], [-8.59, 2.16, 45.09], [-5.84, -0.04, 44.97], [-8.34, 0.64, 44.62], [-7.29, -0.58, 44.5], [-5.24, 3.91, 44.53], [-7.77, 3.2, 44.16], [-6.71, 4.42, 44.1], [-7.25, -1.11, 42.98], [-6.63, 4.96, 42.58], [-6.82, -0.77, 41.46], [-6.29, 0.76, 41.4], [-1.31, 5.71, 41.03], [-7.11, 4.74, 41.06], [-4.35, 2.53, 40.94], [-6.85, 3.21, 40.59], [-5.8, 1.99, 40.47], [-8.09, -1.02, 40.5], [-1.95, 3.27, 40.13], [-0.89, 4.49, 40.06], [-5.76, 1.47, 38.95], [-0.81, 5.03, 38.55], [-5.33, 1.8, 37.43], [-4.8, 3.33, 37.36], [-8.49, 3.28, 37.0], [-1.28, 4.81, 37.03], [-7.2, -2.4, 36.91], [-1.03, 3.28, 36.56], [-8.65, -2.94, 36.44], [-6.6, 1.56, 36.46], [-0.47, 5.84, 36.07], [-8.07, 2.06, 36.05], [-8.59, -3.42, 34.91], [-8.01, 2.51, 34.47], [-8.1, -3.56, 33.41], [-7.4, -2.07, 33.0], [-2.73, 2.67, 33.31], [-8.25, 2.21, 32.93], [-5.51, -0.2, 32.54], [-8.04, 0.57, 32.64], [-7.01, -0.61, 32.68], [-5.02, 3.75, 32.45], [-7.44, 3.12, 31.91], [-6.43, 4.46, 32.0], [-2.22, 2.62, 30.72], [-1.62, 8.66, 50.91], [-0.92, 9.11, 49.62], [-0.21, 0.64, 49.6], [-3.98, 0.7, 49.08], [-5.53, -2.9, 48.74], [-2.72, 4.98, 48.79], [-5.22, 5.58, 48.85], [-4.23, 4.29, 48.58], [-1.95, -0.85, 48.29], [-4.42, -1.86, 48.47], [-3.49, -0.47, 48.15], [-0.02, 1.38, 47.03], [-3.8, -0.15, 46.61], [-3.97, 4.16, 45.48], [-3.44, 5.69, 45.45], [-7.13, 5.64, 45.07], [-4.26, -0.34, 45.09], [-1.51, 7.46, 44.97], [-4.0, -1.87, 44.62], [-2.95, 6.92, 44.5], [-0.9, 1.41, 44.53], [-3.43, 0.69, 44.16], [-2.37, 1.92, 44.1], [-2.91, 6.4, 42.98], [-2.3, 2.46, 42.58], [-2.48, 6.74, 41.46], [-1.96, 8.26, 41.4], [-5.64, -1.79, 41.03], [-2.77, 2.23, 41.06], [-0.02, 0.03, 40.94], [-2.52, 0.71, 40.59], [-1.47, -0.51, 40.47], [-3.75, 6.49, 40.5], [-6.28, 5.77, 40.13], [-5.22, 6.99, 40.06], [-1.42, 8.97, 38.95], [-5.14, -2.48, 38.55], [-1.0, 9.31, 37.43], [-0.47, 0.83, 37.36], [-4.16, 0.78, 37.0], [-5.62, -2.7, 37.03], [-2.87, 5.11, 36.91], [-5.36, 5.79, 36.56], [-4.32, 4.57, 36.44], [-2.27, -0.95, 36.46], [-4.8, -1.67, 36.08], [-3.74, -0.45, 36.06], [-4.23, 4.09, 34.91], [-3.71, -0.02, 34.49], [-3.75, 3.89, 33.4], [-2.93, 5.31, 32.97], [-7.0, 5.28, 33.33], [-3.93, -0.43, 32.97], [-1.19, 7.37, 32.57], [-3.77, -2.09, 32.8], [-2.65, 6.82, 32.72], [-0.67, 1.23, 32.44], [-3.03, 0.38, 31.97], [-2.15, 1.8, 32.02], [-6.31, 5.44, 30.81]], "relaxed_positions_A": [[-5.78, 3.34, 6.69], [-2.89, 3.37, 7.01], [-4.37, 0.82, 7.0], [-1.42, 0.81, 7.01], [-5.78, 0.0, 7.85], [-2.89, 1.67, 9.02], [-5.78, 1.7, 9.32], [-4.36, 4.15, 9.32], [-7.19, 4.15, 9.32], [-5.78, 3.34, 10.37], [-5.78, 0.0, 11.59], [-7.22, 2.5, 11.59], [-4.33, 2.5, 11.59], [-5.78, 5.0, 11.59], [-2.89, 1.67, 12.81], [-2.89, 3.32, 13.84], [-4.32, 0.84, 13.84], [-1.46, 0.84, 13.84], [-5.78, 3.34, 14.09], [-5.78, 0.0, 15.29], [-5.78, 1.64, 16.15], [-4.31, 4.18, 16.15], [-7.24, 4.18, 16.15], [-2.89, 1.67, 16.68], [-5.78, 3.34, 18.29], [-2.89, 3.36, 18.82], [-4.36, 0.82, 18.82], [-1.42, 0.82, 18.82], [-5.78, 0.0, 19.67], [-2.89, 1.67, 20.88], [-5.78, 1.68, 21.12], [-4.35, 4.16, 21.12], [-7.21, 4.16, 21.12], [-5.78, 3.34, 22.15], [-5.78, 0.0, 23.37], [-7.22, 2.5, 23.37], [-4.33, 2.5, 23.37], [-5.78, 5.0, 23.37], [-2.89, 1.66, 24.6], [-2.91, 3.31, 25.62], [-4.29, 0.81, 25.64], [-1.45, 0.86, 25.62], [-5.77, 3.32, 25.93], [-5.77, -0.04, 27.13], [-5.65, 1.6, 27.96], [-4.32, 4.26, 27.92], [-7.33, 4.07, 27.9], [-2.86, 1.78, 28.4], [-8.67, -1.66, 6.69], [-5.78, -1.63, 7.01], [-7.26, -4.18, 7.0], [-4.31, 5.81, 7.01], [-0.0, 0.0, 7.85], [-5.78, -3.34, 9.02], [-0.0, 1.7, 9.32], [-7.25, -0.85, 9.32], [-1.41, 4.15, 9.32], [-0.0, 3.34, 10.37], [0.0, 0.0, 11.59], [-1.44, 2.5, 11.59], [-7.22, -2.5, 11.59], [0.0, 5.0, 11.59], [-5.78, -3.34, 12.81], [-5.78, -1.68, 13.84], [-7.21, 5.85, 13.84], [-4.35, 5.85, 13.84], [0.0, 3.34, 14.09], [0.0, 0.0, 15.29], [0.0, 1.64, 16.15], [-7.2, -0.82, 16.15], [-1.47, 4.18, 16.15], [-5.78, -3.34, 16.68], [0.0, 3.34, 18.29], [-5.78, -1.64, 18.82], [-7.24, -4.18, 18.82], [-4.31, 5.83, 18.82], [0.0, 0.0, 19.67], [-5.78, -3.34, 20.88], [0.0, 1.68, 21.12], [-7.24, -0.84, 21.12], [-1.43, 4.16, 21.12], [0.0, 3.34, 22.15], [0.0, 0.0, 23.37], [-1.44, 2.5, 23.37], [-7.22, -2.5, 23.37], [0.0, 5.0, 23.37], [-5.78, -3.34, 24.6], [-5.82, -1.68, 25.63], [-7.18, 5.82, 25.62], [-4.33, 5.89, 25.64], [-8.65, -1.67, 25.92], [-0.02, 0.0, 27.07], [-8.53, -3.38, 27.93], [-7.27, -0.66, 28.0], [-1.5, 4.12, 27.87], [-5.84, 6.47, 28.49], [-2.89, -1.66, 6.69], [-8.67, 3.37, 7.01], [-1.48, 5.83, 7.0], [-7.2, 0.81, 7.01], [-2.89, 5.01, 7.85], [-0.0, 6.67, 9.02], [-2.89, 6.71, 9.32], [-1.47, 9.16, 9.32], [-4.3, -0.85, 9.32], [-2.89, -1.67, 10.37], [-2.89, 5.0, 11.59], [-4.33, 7.51, 11.59], [-1.44, 7.51, 11.59], [-2.89, 0.0, 11.59], [-8.67, 1.67, 12.81], [0.0, 8.32, 13.84], [-1.43, 5.85, 13.84], [-7.24, 0.84, 13.84], [-2.89, 8.34, 14.09], [-2.89, 5.0, 15.29], [-2.89, 6.65, 16.15], [-1.42, 9.19, 16.15], [-4.36, -0.82, 16.15], [-8.67, 1.67, 16.68], [-2.89, 8.34, 18.29], [0.0, 8.37, 18.82], [-1.47, 5.83, 18.82], [-7.2, 0.82, 18.82], [-2.89, 5.0, 19.67], [-8.67, 1.67, 20.88], [-2.89, 6.69, 21.12], [-1.46, 9.17, 21.12], [-4.32, -0.84, 21.12], [-2.89, 8.34, 22.15], [-2.89, 5.0, 23.37], [-4.33, 7.51, 23.37], [-1.44, 7.51, 23.37], [-2.89, 0.0, 23.37], [-0.0, 6.68, 24.58], [-0.05, 8.31, 25.63], [-1.42, 5.85, 25.63], [-7.26, 0.88, 25.66], [-2.91, -1.66, 25.97], [-2.88, 5.02, 27.07], [-2.73, 6.62, 28.01], [-1.46, -0.72, 27.96], [-4.47, -0.98, 28.02], [-8.63, 1.69, 28.25], [-5.95, 1.14, 50.86], [-5.25, 1.59, 49.57], [-4.54, 3.13, 49.54], [-8.3, 3.19, 49.03], [-1.19, 4.59, 48.69], [-7.04, -2.54, 48.74], [-0.87, 3.07, 48.8], [-8.55, -3.23, 48.52], [-6.28, 1.64, 48.24], [-0.08, 5.63, 48.42], [-7.81, 2.02, 48.1], [-4.35, 3.87, 46.98], [-8.12, 2.34, 46.56], [-8.29, -3.36, 45.43], [-7.76, -1.83, 45.39], [-2.79, 3.12, 45.01], [-8.58, 2.15, 45.04], [-5.83, -0.06, 44.92], [-8.33, 0.62, 44.57], [-7.28, -0.6, 44.45], [-5.23, 3.9, 44.48], [-7.76, 3.18, 44.11], [-6.7, 4.41, 44.05], [-7.23, -1.12, 42.93], [-6.62, 4.95, 42.53], [-6.81, -0.78, 41.41], [-6.28, 0.75, 41.34], [-1.3, 5.7, 40.98], [-7.09, 4.72, 41.01], [-4.34, 2.52, 40.89], [-6.84, 3.2, 40.54], [-5.79, 1.98, 40.42], [-8.08, -1.03, 40.44], [-1.94, 3.26, 40.08], [-0.88, 4.48, 40.01], [-5.75, 1.45, 38.89], [-0.8, 5.02, 38.5], [-5.32, 1.79, 37.38], [-4.79, 3.32, 37.31], [-8.48, 3.27, 36.95], [-1.27, 4.8, 36.97], [-7.19, -2.41, 36.85], [-1.02, 3.27, 36.5], [-8.64, -2.95, 36.39], [-6.59, 1.54, 36.41], [-0.44, 5.83, 36.05], [-8.06, 2.05, 35.97], [-8.59, -3.44, 34.87], [-8.01, 2.51, 34.42], [-8.08, -3.54, 33.35], [-7.4, -2.02, 33.04], [-2.69, 2.71, 33.28], [-8.3, 2.24, 32.85], [-5.48, -0.19, 32.54], [-7.98, 0.61, 32.59], [-6.97, -0.58, 32.68], [-5.03, 3.73, 32.45], [-7.46, 3.17, 31.88], [-6.4, 4.48, 31.97], [-2.23, 2.67, 30.66], [-1.61, 8.65, 50.86], [-0.91, 9.1, 49.57], [-0.2, 0.63, 49.54], [-3.97, 0.69, 49.03], [-5.52, -2.91, 48.69], [-2.71, 4.97, 48.74], [-5.21, 5.57, 48.8], [-4.22, 4.28, 48.52], [-1.94, -0.87, 48.24], [-4.41, -1.87, 48.42], [-3.48, -0.48, 48.1], [-0.01, 1.37, 46.98], [-3.79, -0.16, 46.56], [-3.96, 4.15, 45.43], [-3.43, 5.68, 45.39], [-7.12, 5.63, 45.01], [-4.25, -0.35, 45.04], [-1.5, 7.45, 44.92], [-3.99, -1.88, 44.57], [-2.94, 6.91, 44.45], [-0.89, 1.4, 44.48], [-3.42, 0.68, 44.11], [-2.36, 1.9, 44.05], [-2.9, 6.39, 42.93], [-2.28, 2.44, 42.53], [-2.47, 6.72, 41.41], [-1.95, 8.25, 41.34], [-5.63, -1.81, 40.98], [-2.76, 2.22, 41.01], [-0.01, 0.02, 40.89], [-2.51, 0.7, 40.54], [-1.46, -0.52, 40.42], [-3.74, 6.47, 40.44], [-6.27, 5.76, 40.08], [-5.21, 6.98, 40.01], [-1.41, 8.96, 38.89], [-5.13, -2.49, 38.5], [-0.99, 9.3, 37.38], [-0.46, 0.82, 37.31], [-4.15, 0.77, 36.95], [-5.61, -2.71, 36.97], [-2.86, 5.1, 36.85], [-5.35, 5.77, 36.5], [-4.3, 4.55, 36.39], [-2.25, -0.96, 36.41], [-4.8, -1.67, 36.06], [-3.73, -0.46, 35.98], [-4.23, 4.03, 34.88], [-3.7, -0.01, 34.44], [-3.72, 3.94, 33.35], [-2.98, 5.38, 33.03], [-6.98, 5.32, 33.3], [-3.88, -0.46, 32.9], [-1.21, 7.33, 32.54], [-3.72, -2.07, 32.74], [-2.7, 6.77, 32.28], [-0.64, 1.29, 32.39], [-3.0, 0.43, 31.94], [-2.13, 1.86, 31.97], [-6.27, 5.47, 30.79]], "largest_force_eV_per_A": 0.07}, "notes_on_the_results": {"warnings": ["The slab of SiO₂ carries a field, by which its levels are put 0.54 eV higher at the interface than in its middle. The values are less sure for that.", "Alone, the slab of SiO₂ has states deep in its gap, as a face that isn't fully reconstructed does. Its bare levels, the dipole and the work may therefore be far from a real surface's, and so may the line-up where the crystals hardly bond.", "The joined cell has next to no gap in r²SCAN, so the offsets depend on how the states there are filled."]}, "run_times": ["structure search with the learned potential PET-MAD and D3 (264 atoms): 1,010 s on 16 vCPUs (AMD EPYC).", "r²SCAN+rVV10 potentials and edges of a bulk crystal in our DFT code, 2 runs (12 to 24 atoms): 4 to 6 s each on 16 vCPUs (AMD EPYC).", "HSE06 band edges of a bulk crystal in our DFT code (24 atoms): 8 s on 60 vCPUs (AMD EPYC).", "HSE06 band edges of a bulk crystal in our DFT code (12 atoms): 8 s on 16 vCPUs (AMD EPYC).", "r²SCAN+rVV10 relaxation of a slab in our DFT code, 3 runs (120 to 264 atoms): 100 to 1,969 s each on 16 vCPUs (AMD EPYC).", "r²SCAN+rVV10 single point of a slab in our DFT code (264 atoms): 460 s on 60 vCPUs (AMD EPYC).", "r²SCAN+rVV10 single point of a slab in our DFT code, 2 runs (120 to 144 atoms): 115 to 249 s each on 16 vCPUs (AMD EPYC, Intel Xeon)."]}